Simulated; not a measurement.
{"formula": "Sr3Te2O9", "space_group": "P6_3/mmc", "property": "band gap", "method": {"name": "HSE06, without phonons or spin–orbit coupling, but for the values that name the coupling", "program": "dft", "known_error": "In our tests on crystals other than halides to which it gave 4 to 6 eV, HSE06 missed 14 measured band gaps by 0.4 eV on average, nearly always too narrow, and 28 edges of absorption by as much, either way."}, "notes": ["The change that spin–orbit coupling makes to the gap is from HSE06 made self-consistent with it."], "structure": {"cell": {"a": 5.661, "c": 13.97}, "sites": [["Sr", "2c", "1/3", "2/3", 0.25], ["Sr", "4f", "1/3", "2/3", 0.5551], ["Te", "4e", 0, 0, 0.1477], ["O", "6h", 0.8519, 0.7038, 0.25], ["O", "12k", 0.1698, 0.3396, 0.089]], "relaxed_in": "r²SCAN", "starting_structure": "a guess, made by putting other elements into another crystal's structure, and relaxing or resizing it with learned potentials"}, "values": {"band_gap_eV": 4.3, "gap_type": "direct", "valence_top_at": "Γ", "conduction_bottom_at": "Γ", "least_direct_gap_eV": 4.3, "band_gap_with_spin_orbit_eV": 4.3, "least_direct_gap_with_spin_orbit_eV": 4.3}, "ground_state": {"method": "r²SCAN", "program": "dft", "energy_above_hull_meV_per_atom": 62, "band_gap_eV": 3.22, "band_gap_with_spin_orbit_eV": 3.22, "magnetic_order": "none"}, "run_times": {"this_property": ["HSE06 single point with band energies (28 atoms, 32 k-points, bands at 2 k-points): 32 s on 16 vCPUs (AMD EPYC).", "HSE06 single point (28 atoms, 18 k-points): 14 s on 16 vCPUs (AMD EPYC).", "HSE06+SOC single point (28 atoms, 18 k-points): 53 s on 32 vCPUs (AMD EPYC).", "Together these used 41 vCPU-minutes."]}}